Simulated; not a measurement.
{"material": "Fm-3m LaMg₃(100) on I4₁/a SrWO₄(001)", "family": "metals on semiconductors and insulators", "design": {"substrate": "SrWO4", "film": "LaMg3", "fit": 1}, "method": "One abrupt interface between two stoichiometric slabs in vacuum, at 0 K, with the film strained to the substrate. Indices are on the axes of each space group's standard setting. Each crystal was relaxed beforehand in r²SCAN+rVV10 in VASP. The learned potential PET-MAD ranked its faces and endings, and with D3 chose the arrangement, and but for magnetic metals and some other magnets set the film's thinning and inner displacements and each slab's far face, which DFT holds as they are. r²SCAN+rVV10 in our DFT code (PAW, 480 eV, dipole correction) relaxed up to 6 Å on each side of the interface, and the same atoms of each slab alone, for up to three pairs of endings. The values are those of the pair with the highest work of separation less the cost of its two cuts, which is the potential's less what the bare slabs gain in DFT. Band edges are those of the unstrained bulk crystals in HSE06, plus any spin–orbit shift from r²SCAN in VASP, lined up by the atoms' potentials in each slab's middle, and followed to the interface along any field there.", "check_against_measurements": {"summary": "The barriers were compared with published measurements on 249 pairs, whatever face was measured and with a pair's two barriers related by its measured gap, and were 0.45 eV off for electrons and 0.53 for holes (root mean square), with the largest misses on wide gaps. Their differences between two substrates under one metal beat predicting none, though for electrons only narrowly without the gaps of over 5 eV, but those between two metals on one substrate didn't: they were 0.44 eV off against 0.38, though 70% of those measured at 0.2 eV or more had the right sign. The works were compared with those of 62 pairs, mostly from liquid drops on ceramics or glass and then raised by 28% (the median by which the solid metals' calculated surface energies exceed their liquids' measured surface tensions), and were 0.76 J/m² too high on average, most of all on nitrides, SiC and diamond, and their differences were worse than predicting none (1.04 against 0.54 J/m²). The dipole is unchecked. Where two metals' barriers were calculated to differ by 0.65 eV or more, the measured difference was typically a third of that, so a ranking of metals is the calculation's, and may not hold in real contacts. The 25 electron barriers that were calculated at 0.6 eV or less, with 1.5 eV or more for holes, were 0.5 eV too low on average. About a fifth of the library was added after this comparison: most of its magnets, ordered alloys and semimetals, every crystal of over 24 atoms, and those with Pr, Nd or a noble gas. Eleven electron barriers with those metals, seven of them Cr's, were then 0.77 eV off, or 0.43 without Cr on BN, which was 2.2 eV too low. Three more were stopped unfinished.", "properties": {"electron barrier": {"bar": "missed, with an error in a change of substrate of 0.63 eV, against a bar of 0.40 and 1.31 for predicting no change", "least_change_taken_as_resolved": "0.65 eV"}, "hole barrier": {"bar": "missed, with an error in a change of substrate of 0.80 eV, against a bar of 0.40 and 1.71 for predicting no change", "least_change_taken_as_resolved": "0.8 eV"}}, "failed": {"a barrier's change between two metals on one substrate": "an error of 0.44 eV, against a bar of 0.40 and 0.38 for predicting no change", "work of separation": "an error in a change of 1.04 J/m², against a bar of 0.45 and 0.54 for predicting no change"}}, "known_limit": "Against measurements of liquid metals on crystals with a gap, this method's works of separation did worse than predicting no change. They are those of ideal, clean faces, and can be many times the measured ones, above all on diamond, SiC and nitrides. Our DFT code often warns that a k-mesh, which is shifted off Γ, lacks the crystal's symmetry. For 107 bulk crystals with that warning, the HSE06 gaps were within 0.1 eV of VASP's. Its effect on the slabs is untested.", "warnings": ["Nothing tests how far the two crystals would react in time, or whether this interface could be grown. Other faces, endings or oxygen contents can give very different values."], "substrate": {"formula": "SrWO4", "space_group": "I4_1/a", "lattice_lengths_A": [5.406, 5.406, 11.843], "face": "(001)", "cells_in_the_ending": 1, "outer_planes_before_relaxing": "O₂, SrW at 1.0 Å, O₂ at 2.0 Å, O₂ at 3.0 Å", "on_the_relaxed_bare_face": "each element's outermost atom lies at a depth of 0.0 Å for O, 0.9 Å for Sr and 1.0 Å for W", "hse06_gap_eV": 5.95, "r2scan_rvv10_gap_without_spin_orbit_coupling_eV": 4.91, "spin_orbit_coupling_included": true, "bare_ionisation_energy_eV": 8.27, "bare_electron_affinity_eV": 2.32}, "film": {"formula": "LaMg3", "space_group": "Fm-3m", "lattice_lengths_A": [7.47, 7.47, 7.47], "face": "(100)", "cells_in_the_ending": 1, "outer_planes_before_relaxing": "LaMg, Mg₂ at 1.9 Å", "on_the_relaxed_bare_face": "each element's outermost atom lies at a depth of 0.0 Å for La and 0.2 Å for Mg", "note": "The lattice lengths are the unstrained crystal's, and the bare levels the strained film's.", "bare_work_function_eV": 3.12}, "fit": "1 cell of LaMg₃(100) on 1 of SrWO₄(001), with [01-1] along [100], in 29.2 Å² and 58 atoms; the film is strained by +2.4% and +2.4% in the plane and −2.1% along its normal", "values": {"electron_barrier_eV": 1.2, "hole_barrier_eV": 4.75, "work_of_separation_J_per_m2": 1.03, "shortest_distance_across_A": 2.33, "interface_dipole_eV": -0.41}, "standard_errors": {}, "definitions": {"electron_barrier_eV": "The substrate's conduction edge less the Fermi level.", "hole_barrier_eV": "The Fermi level less the substrate's valence edge.", "work_of_separation_J_per_m2": "The energy to part the interface into two relaxed slabs, with the film still strained.", "shortest_distance_across_A": "The shortest distance between an atom of the substrate and one of the film.", "interface_dipole_eV": "How far joining raises the film's levels against the substrate's, from where a common vacuum level puts them."}, "search": ["the learned potential PET-MAD, with D3's dispersion, relaxed 32 placings of 2 pairs of endings, and has a work of separation of 1.11 J/m² for this one", "SrWO₄ ends, before relaxing and in one cell of its face, in O₂, SrW at 1.0 Å, O₂ at 2.0 Å, O₂ at 3.0 Å", "LaMg₃ ends, before relaxing and in one cell of its face, in LaMg, Mg₂ at 1.9 Å"], "other_endings": ["in the same DFT with LaMg₃ ending in Mg₂, LaMg at 1.9 Å, which ranks 0.22 J/m² behind: electron barrier 0.41 eV, hole barrier 5.54 eV, dipole +0.71 eV and work of separation 0.82 J/m², with a bare work function of 3.43 eV for LaMg₃ and Mg–O nearest across (its joined cell's furthest atom, of Mg, moved 0.20 Å; less sure, for charge in r²SCAN's own bands)"], "bonding": "shortest distance across 2.33 Å (La–O, the film's atom first); contacts within 1.17 times their covalent radii and 0.7 Å of both atoms' shortest: La–O 6.8 per nm² at 2.33 Å", "structure": {"cell_A": [[5.406, 0.0, 0.0], [0.0, 5.406, 0.0], [0.0, 0.0, 48.0]], "symbols": "O O Sr W O O O O Sr W O O O O Sr W O O O O Sr W O O O O Sr W O O O O Sr W O O O O Sr W O O Mg Mg La Mg Mg Mg La Mg Mg Mg La Mg Mg Mg La Mg", "substrate_atoms": 42, "positions_from_the_learned_potential_A": [[0.85, 4.23, 6.73], [4.55, 1.18, 6.73], [2.7, 2.7, 7.69], [5.4, 0.0, 7.73], [4.11, 4.53, 8.65], [1.29, 0.87, 8.65], [1.27, 3.52, 9.64], [4.13, 1.89, 9.64], [2.7, 0.0, 10.61], [5.4, 2.7, 10.6], [4.63, 3.96, 11.6], [0.78, 1.45, 11.6], [3.48, 1.43, 12.6], [1.93, 3.98, 12.6], [0.0, 0.0, 13.59], [2.7, 2.7, 13.59], [1.43, 1.93, 14.58], [3.98, 3.48, 14.58], [3.98, 0.78, 15.56], [1.43, 4.63, 15.56], [0.0, 2.7, 16.55], [2.7, 0.0, 16.55], [1.93, 1.27, 17.54], [3.48, 4.13, 17.54], [0.78, 4.13, 18.52], [4.63, 1.27, 18.52], [2.7, 2.7, 19.51], [0.0, 0.0, 19.51], [4.13, 4.63, 20.5], [1.27, 0.78, 20.5], [1.29, 3.48, 21.56], [4.12, 1.93, 21.55], [2.7, 0.0, 22.44], [5.4, 2.71, 22.5], [4.62, 3.96, 23.51], [0.78, 1.45, 23.51], [3.44, 1.36, 24.56], [1.97, 4.05, 24.58], [0.0, 0.0, 25.41], [2.71, 2.7, 25.49], [1.35, 2.0, 26.45], [4.07, 3.4, 26.45], [0.01, 0.01, 41.27], [2.72, 2.71, 41.27], [2.72, 0.01, 39.36], [0.01, 2.71, 39.4], [2.72, 2.72, 37.56], [0.02, 0.01, 37.56], [0.01, 2.72, 35.79], [2.71, 0.01, 35.79], [0.01, 0.01, 33.96], [2.71, 2.72, 33.96], [2.71, 0.01, 32.2], [0.01, 2.71, 32.16], [2.71, 2.72, 30.41], [0.01, 5.41, 30.31], [0.0, 2.7, 28.35], [2.72, 0.01, 28.8]], "relaxed_positions_A": [[0.85, 4.23, 6.73], [4.55, 1.18, 6.73], [2.7, 2.7, 7.69], [5.4, 0.0, 7.73], [4.11, 4.53, 8.65], [1.29, 0.87, 8.65], [1.27, 3.52, 9.64], [4.13, 1.89, 9.64], [2.7, 0.0, 10.61], [5.4, 2.7, 10.6], [4.63, 3.96, 11.6], [0.78, 1.45, 11.6], [3.48, 1.43, 12.6], [1.93, 3.98, 12.6], [0.0, 0.0, 13.59], [2.7, 2.7, 13.59], [1.43, 1.93, 14.58], [3.98, 3.48, 14.58], [3.98, 0.78, 15.56], [1.43, 4.63, 15.56], [0.0, 2.7, 16.55], [2.7, 0.0, 16.55], [1.93, 1.27, 17.54], [3.48, 4.13, 17.54], [0.78, 4.13, 18.52], [4.63, 1.27, 18.52], [2.7, 2.7, 19.51], [0.0, 0.0, 19.51], [4.13, 4.63, 20.5], [1.27, 0.78, 20.5], [1.31, 3.5, 21.46], [4.09, 1.91, 21.46], [2.7, -0.0, 22.55], [5.41, 2.7, 22.38], [4.67, 3.97, 23.38], [0.74, 1.43, 23.38], [3.38, 1.34, 24.77], [2.03, 4.07, 24.79], [0.0, 0.0, 25.32], [2.71, 2.7, 25.73], [1.15, 1.9, 26.34], [4.27, 3.5, 26.34], [0.01, 0.01, 41.27], [2.72, 2.71, 41.27], [2.72, 0.02, 39.36], [0.01, 2.71, 39.41], [2.71, 2.72, 37.57], [0.02, 0.01, 37.57], [0.01, 2.72, 35.79], [2.71, 0.01, 35.79], [0.01, 0.01, 33.97], [2.71, 2.72, 33.97], [2.71, 0.02, 32.11], [0.0, 2.72, 32.13], [2.7, 2.72, 30.32], [0.01, 5.41, 30.26], [-0.0, 2.71, 28.2], [2.72, 0.03, 28.65]], "largest_force_eV_per_A": 0.017}, "run_times": ["structure search with the learned potential PET-MAD and D3 (58 atoms): 140 s on 16 vCPUs (AMD EPYC).", "r²SCAN+rVV10 potentials and edges of a bulk crystal in our DFT code (12 atoms): 6 s on 16 vCPUs (AMD EPYC).", "HSE06 band edges of a bulk crystal in our DFT code (12 atoms): 15 s on 16 vCPUs (Intel Xeon).", "r²SCAN+rVV10 relaxation of a slab in our DFT code, 5 runs (16 to 58 atoms): 18 to 247 s each on 16 vCPUs (AMD EPYC, Intel Xeon).", "r²SCAN+rVV10 single point of a slab in our DFT code, 5 runs (16 to 58 atoms): 10 to 132 s each on 16 vCPUs (AMD EPYC, Intel Xeon)."]}